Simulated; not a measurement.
{"series": "Adsorption of the compounds MH4 on amorphous SiO₂ with 4.1 Si–CH₃ per nm²", "what_changes": "the central atom M", "about": "These values are gathered from the members' own records, and the series may have further members that aren't given here. A pair of members is compared in the methods that have both. The methods disagree on it if two put it in opposite orders, each by more than any stated margin, and it's otherwise too close to tell if one is within that margin. Signs are counted likewise. A percentage is null where the mean size is within the margin. Agreement between methods doesn't show that they're right.", "quantities": [{"quantity": "adsorption energy, in eV", "methods_and_checks": ["Plane-wave PAW DFT, with one adsorbate in a periodic slab's cell. A learned potential proposed the poses, r²SCAN+rVV10 relaxed the best, and the other functionals took its lowest structure, which they relaxed again on metals and left as it was elsewhere, so another form may be lower in them. Each value is for the lowest structure found in which the adsorbate stays whole, counted from the clean slab and the free adsorbate, and is negative for binding. A member that reacted in every start, or in effect in its lowest structure, is missing. Reactions weren't searched for and no barrier was calculated, so a member with no remark on a lower product may be only metastable too. Members can also differ in their cell, as each one's coverage shows, and unlike surfaces in their slab's thickness and in how fully they're ended."], "members": [{"member": "CH4", "note": "0.7 per nm²; no bond to the surface, reaching below the outermost atoms; its class is unchecked against measurements", "r²SCAN+rVV10": -0.2, "rev-vdW-DF2": -0.21, "RPBE-D3": -0.24, "HSE06-D3": -0.25, "ωB97M-V": -0.22}, {"member": "SiH4", "note": "0.7 per nm²; no bond to the surface, reaching below the outermost atoms; its class is unchecked against measurements", "r²SCAN+rVV10": -0.28, "rev-vdW-DF2": -0.3, "RPBE-D3": -0.31, "HSE06-D3": -0.4, "ωB97M-V": -0.34}, {"member": "GeH4", "note": "0.7 per nm²; no bond to the surface, reaching below the outermost atoms; its class is unchecked against measurements", "r²SCAN+rVV10": -0.29, "rev-vdW-DF2": -0.29, "RPBE-D3": -0.32, "HSE06-D3": -0.41, "ωB97M-V": -0.35}], "agreement": {"margin": 0.05, "all methods": {"on_each_member's_sign": {"agree": 3, "disagree": 0}, "on_each_pair's_order": {"agree": 2, "disagree": 0, "too_close_to_tell": 1}}, "rev-vdW-DF2 against r²SCAN+rVV10": {"on_each_member's_sign": {"agree": 3, "disagree": 0}, "on_each_pair's_order": {"agree": 2, "disagree": 0, "too_close_to_tell": 1}, "mean_difference": -0.01, "mean_absolute_difference_as_percent_of_the_mean_size": 3.9, "mean_absolute_difference_in_changes_between_members_as_percent_of_their_mean_size": 22.2}, "RPBE-D3 against r²SCAN+rVV10": {"on_each_member's_sign": {"agree": 3, "disagree": 0}, "on_each_pair's_order": {"agree": 2, "disagree": 0, "too_close_to_tell": 1}, "mean_difference": -0.0333, "mean_absolute_difference_as_percent_of_the_mean_size": 13.0, "mean_absolute_difference_in_changes_between_members_as_percent_of_their_mean_size": 11.1}, "HSE06-D3 against r²SCAN+rVV10": {"on_each_member's_sign": {"agree": 3, "disagree": 0}, "on_each_pair's_order": {"agree": 2, "disagree": 0, "too_close_to_tell": 1}, "mean_difference": -0.0967, "mean_absolute_difference_as_percent_of_the_mean_size": 37.7, "mean_absolute_difference_in_changes_between_members_as_percent_of_their_mean_size": 77.8}, "ωB97M-V against r²SCAN+rVV10": {"on_each_member's_sign": {"agree": 3, "disagree": 0}, "on_each_pair's_order": {"agree": 2, "disagree": 0, "too_close_to_tell": 1}, "mean_difference": -0.0467, "mean_absolute_difference_as_percent_of_the_mean_size": 18.2, "mean_absolute_difference_in_changes_between_members_as_percent_of_their_mean_size": 44.4}}}]}